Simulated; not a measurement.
{"material": "Fm-3m BaTe(100) on R-3c LaAlO₃(01-12)", "family": "junctions of semiconductors and insulators", "design": {"substrate": "LaAlO3", "film": "BaTe", "fit": 1}, "method": "One abrupt interface between two stoichiometric slabs in vacuum, at 0 K, with the film strained to the substrate. Indices are on the axes of each space group's standard setting. Each crystal was relaxed beforehand in r²SCAN+rVV10 in VASP. The learned potential PET-MAD ranked its faces and endings, and with D3 chose the arrangement, and but for magnetic metals and some other magnets set the film's thinning and inner displacements and each slab's far face, which DFT holds as they are. r²SCAN+rVV10 in our DFT code (PAW, 480 eV, dipole correction) relaxed up to 6 Å on each side of the interface, and the same atoms of each slab alone, for up to three pairs of endings. The values are those of the pair with the highest work of separation less the cost of its two cuts, which is the potential's less what the bare slabs gain in DFT. A further search with PET-MAD and D3 then tried LaAlO₃(01-12) with another cut, which needs a doubled cell. Its best pair of endings was relaxed in the same way, with its next if that was within 0.5 J/m², unless the potential put them over 1.5 J/m² behind the first search's best. They're ranked against single points of the first search's leading pair on that build, whose relaxed bare film they use where they share it. In that ranking the cuts' costs are from the bare slabs' DFT energies, with the potential's allowance for one face of a slab having relaxed more than the other. Any lead of under 0.4 J/m² then counts as a tie. Band edges are those of the unstrained bulk crystals in HSE06, plus any spin–orbit shift, lined up by the atoms' potentials in each slab's middle, and followed to the interface along any field there. The spin–orbit shifts of LaAlO₃ and BaTe are from r²SCAN in VASP. For LaAlO₃, VASP's first run ended with a residual of over 0.02 in its density, so the shifts are a second's, which left the kinetic energy's density unmixed.", "check_against_measurements": {"summary": "The valence offsets were compared with published measurements on 103 pairs, whatever face was measured, and the conduction offsets on 40, many of them derived from measured gaps. They were 0.91 and 0.93 eV off (root mean square). Half of the valence offsets were within 0.38 eV, but 19 missed by over 1 eV, and the worst by 3.9 eV. Sorted afterwards, those with a face that is said to be made neutral by a partly filled plane, or with a warning of a field, did no better than predicting no change, and those with a gap of over 6 eV were about 1.2 eV off. The work and the dipole are unchecked. About a fifth of the library was added after this comparison: most of its magnets, ordered alloys and semimetals, every crystal of over 24 atoms, and those with Pr, Nd or a noble gas.", "properties": {"valence offset": {"bar": "missed, with a mean error in a change of 0.92 eV, against a bar of 0.35 and 1.76 for predicting no change", "least_change_taken_as_resolved": "0.95 eV"}, "conduction offset": {"bar": "missed, with a mean error in a change of 0.70 eV, against a bar of 0.35 and 1.42 for predicting no change", "least_change_taken_as_resolved": "0.95 eV"}}}, "known_limit": "Our DFT code often warns that a k-mesh, which is shifted off Γ, lacks the crystal's symmetry. For 107 bulk crystals with that warning, the HSE06 gaps were within 0.1 eV of VASP's. Its effect on the slabs is untested.", "warnings": ["Nothing tests how far the two crystals would react in time, or whether this interface could be grown. Other faces, endings or oxygen contents can give very different values."], "caution": "Some of these results are doubtful; see the notes after them.", "substrate": {"formula": "LaAlO3", "space_group": "R-3c", "lattice_lengths_A": [5.35, 5.35, 13.066], "face": "(01-12)", "cells_in_the_ending": 2, "outer_planes_before_relaxing": "La₂O₂, Al₄O₈ at 1.9 Å", "on_the_relaxed_bare_face": "each element's outermost atom lies at a depth of 0.0 Å for O, 0.3 Å for La and 1.9 Å for Al", "hse06_gap_eV": 5.29, "r2scan_rvv10_gap_without_spin_orbit_coupling_eV": 4.34, "spin_orbit_coupling_included": true, "bare_ionisation_energy_eV": 5.04, "bare_electron_affinity_eV": -0.25}, "film": {"formula": "BaTe", "space_group": "Fm-3m", "lattice_lengths_A": [7.02, 7.02, 7.02], "face": "(100)", "cells_in_the_ending": 1, "outer_planes_before_relaxing": "BaTe, BaTe at 3.5 Å", "on_the_relaxed_bare_face": "each element's outermost atom lies at a depth of 0.0 Å for Te and 0.1 Å for Ba", "note": "The lattice lengths are the unstrained crystal's, and the bare levels the strained film's.", "hse06_gap_eV": 2.04, "r2scan_rvv10_gap_without_spin_orbit_coupling_eV": 1.92, "spin_orbit_coupling_included": true, "bare_ionisation_energy_eV": 4.43, "bare_electron_affinity_eV": 2.39}, "fit": "5 cells of BaTe(100) on 4 of LaAlO₃(01-12), with [031] along [01-1-1], in 114.3 Å² and 260 atoms; the film is strained by −3.6% and −3.8% in the plane and +0.8% along its normal", "values": {"valence_offset_eV": 1.93, "conduction_offset_eV": -1.31, "work_of_separation_J_per_m2": 0.64, "shortest_distance_across_A": 2.67, "interface_dipole_eV": 1.32, "alignment": "straddling (type I), with the lower conduction edge in BaTe and the higher valence edge in BaTe"}, "standard_errors": {}, "definitions": {"valence_offset_eV": "The film's valence edge less the substrate's.", "conduction_offset_eV": "The film's conduction edge less the substrate's.", "work_of_separation_J_per_m2": "The energy to part the interface into two relaxed slabs, with the film still strained.", "shortest_distance_across_A": "The shortest distance between an atom of the substrate and one of the film.", "interface_dipole_eV": "How far joining raises the film's levels against the substrate's, from where a common vacuum level puts them."}, "search": ["the learned potential PET-MAD, with D3's dispersion, relaxed 32 placings in its first search and 32 more in its further one, and has a work of separation of 0.70 J/m² for the reported placing", "LaAlO₃(01-12) is made neutral by a partly filled outer plane, and ends, before relaxing and in 2 cells of its face, in La₂O₂, Al₄O₈ at 1.9 Å", "BaTe ends, before relaxing and in one cell of its face, in BaTe, BaTe at 3.5 Å"], "other_endings": ["in the same functional, on the earlier build, with LaAlO₃ ending in LaO, Al₂O₄ at 1.9 Å (the cut goes through a plane of La₂O₂, and leaves it partly filled, with LaO) (in 1 cell of its face), which ranks 0.64 J/m² behind: valence offset +2.34 eV, conduction offset −0.90 eV, dipole +1.49 eV and work of separation 0.68 J/m², with a bare ionisation energy of 5.29 eV for LaAlO₃ and Ba–O nearest across (its joined cell's furthest atom, of Ba, moved 2.33 Å; less sure, for a rearranged joined cell)"], "bonding": "shortest distance across 2.67 Å (Ba–O, the film's atom first); contacts within 1.17 times their covalent radii and 0.7 Å of both atoms' shortest: Ba–O 3.5 per nm² at 2.67–2.80 Å, Te–La 5.3 per nm² at 3.26–3.85 Å", "structure": {"cell_A": [[10.679, 0.0, 0.0], [0.0, 10.699, 0.0], [0.0, 0.0, 53.76]], "symbols": "La La O O O O O O Al Al Al Al O O O O La La O O La La O O O O O O Al Al Al Al O O O O La La O O La La O O O O O O Al Al Al Al O O O O La La O O La La O O O O O O Al Al Al Al O O O O La La O O La La O O O O O O Al Al Al Al O O O O La La O O La La O O O O O O Al Al Al Al O O O O La La O O La La O O O O O O Al Al Al Al O O O O La La O O La La O O O O O O Al Al Al Al O O O O La La O O La La O O O O O O Al Al Al Al O O O O La La O O La La O O O O O O Al Al Al Al O O O O La La O O Ba Te Ba Te Ba Te Ba Te Ba Te Ba Te Ba Te Ba Te Ba Te Ba Te Ba Te Ba Te Ba Te Ba Te Ba Te Ba Te Ba Te Ba Te Ba Te Ba Te Ba Te Ba Te Ba Te Ba Te Ba Te Ba Te Ba Te Ba Te Ba Te Ba Te", "substrate_atoms": 200, "positions_from_the_learned_potential_A": [[5.29, 7.96, 7.51], [2.62, 5.42, 7.51], [5.31, 5.69, 7.26], [2.64, 7.69, 7.26], [1.21, 9.35, 9.05], [4.03, 9.38, 9.05], [1.36, 4.0, 9.05], [3.88, 4.03, 9.05], [5.3, 0.06, 9.35], [2.63, 8.14, 9.13], [5.3, 5.24, 9.13], [2.63, 2.62, 9.35], [3.99, 6.7, 9.3], [1.32, 6.67, 9.3], [3.98, 1.35, 9.39], [1.31, 1.32, 9.39], [2.63, 10.7, 11.06], [5.29, 8.01, 11.1], [2.64, 8.19, 11.06], [5.31, 10.52, 11.14], [2.62, 5.37, 11.09], [5.3, 2.68, 11.06], [2.64, 2.86, 11.14], [5.31, 5.18, 11.06], [3.9, 1.26, 12.88], [1.23, 1.41, 12.88], [3.9, 6.61, 12.88], [1.23, 6.76, 12.88], [2.64, 2.67, 12.99], [5.31, 0.0, 12.99], [2.64, 8.02, 12.99], [5.31, 5.35, 12.99], [1.38, 9.44, 13.09], [4.05, 9.29, 13.09], [1.38, 4.09, 13.09], [4.05, 3.94, 13.09], [5.31, 2.67, 14.88], [2.64, 0.0, 14.88], [5.31, 0.15, 14.88], [2.64, 2.52, 14.88], [5.31, 8.02, 14.88], [2.64, 5.35, 14.88], [5.31, 5.5, 14.88], [2.64, 7.87, 14.88], [1.24, 3.94, 16.66], [3.91, 4.09, 16.66], [1.24, 9.29, 16.66], [3.91, 9.44, 16.66], [5.32, 5.35, 16.77], [2.65, 2.67, 16.77], [5.32, 0.0, 16.77], [2.65, 8.02, 16.77], [4.06, 1.41, 16.87], [1.39, 1.26, 16.87], [4.06, 6.76, 16.87], [1.39, 6.61, 16.87], [2.65, 5.35, 18.66], [5.32, 2.67, 18.66], [2.65, 2.83, 18.66], [5.32, 5.2, 18.66], [2.65, 0.0, 18.66], [5.32, 8.02, 18.66], [2.65, 8.17, 18.66], [5.32, 10.55, 18.66], [3.92, 6.61, 20.44], [1.25, 6.76, 20.44], [3.92, 1.26, 20.44], [1.25, 1.41, 20.44], [2.66, 8.03, 20.53], [5.32, 5.37, 20.55], [2.66, 2.66, 20.55], [5.32, 10.69, 20.53], [1.38, 4.07, 20.67], [4.05, 3.95, 20.66], [1.4, 9.43, 20.64], [4.06, 9.29, 20.63], [5.34, 8.05, 22.47], [2.67, 5.34, 22.42], [5.29, 5.54, 22.48], [2.68, 7.84, 22.39], [5.34, 2.69, 22.42], [2.67, 10.68, 22.47], [5.31, 0.17, 22.39], [2.69, 2.49, 22.48], [1.31, 9.33, 24.12], [3.99, 9.37, 24.15], [1.32, 3.98, 24.19], [3.99, 4.02, 24.32], [10.67, 10.63, 24.16], [2.66, 8.07, 24.2], [0.01, 5.44, 24.39], [2.64, 2.51, 24.39], [3.93, 6.72, 24.55], [1.42, 6.64, 24.42], [4.08, 1.33, 24.52], [1.25, 1.27, 24.43], [2.63, 5.23, 25.99], [10.65, 2.69, 25.97], [2.54, 2.81, 26.25], [0.13, 5.02, 26.33], [10.63, 7.96, 7.51], [7.96, 5.42, 7.51], [10.65, 5.69, 7.26], [7.98, 7.69, 7.26], [6.55, 9.35, 9.05], [9.37, 9.38, 9.05], [6.7, 4.0, 9.05], [9.21, 4.03, 9.05], [10.64, 0.06, 9.35], [7.97, 8.14, 9.13], [10.64, 5.24, 9.13], [7.97, 2.62, 9.35], [9.32, 6.7, 9.3], [6.66, 6.67, 9.3], [9.32, 1.35, 9.39], [6.65, 1.32, 9.39], [7.96, 10.7, 11.06], [10.63, 8.01, 11.1], [7.98, 8.19, 11.06], [10.65, 10.52, 11.14], [7.96, 5.37, 11.09], [10.64, 2.68, 11.06], [7.98, 2.86, 11.14], [10.65, 5.18, 11.06], [9.24, 1.26, 12.88], [6.57, 1.41, 12.88], [9.24, 6.61, 12.88], [6.57, 6.76, 12.88], [7.98, 2.67, 12.99], [10.65, 0.0, 12.99], [7.98, 8.02, 12.99], [10.65, 5.35, 12.99], [6.72, 9.44, 13.09], [9.39, 9.29, 13.09], [6.72, 4.09, 13.09], [9.39, 3.94, 13.09], [10.65, 2.67, 14.88], [7.98, 0.0, 14.88], [10.65, 0.15, 14.88], [7.98, 2.52, 14.88], [10.65, 8.02, 14.88], [7.98, 5.35, 14.88], [10.65, 5.5, 14.88], [7.98, 7.87, 14.88], [6.58, 3.94, 16.66], [9.25, 4.09, 16.66], [6.58, 9.29, 16.66], [9.25, 9.44, 16.66], [10.66, 5.35, 16.77], [7.99, 2.67, 16.77], [10.66, 0.0, 16.77], [7.99, 8.02, 16.77], [9.4, 1.41, 16.87], [6.73, 1.26, 16.87], [9.4, 6.76, 16.87], [6.73, 6.61, 16.87], [7.99, 5.35, 18.66], [10.66, 2.67, 18.66], [7.99, 2.83, 18.66], [10.66, 5.2, 18.66], [7.99, 0.0, 18.66], [10.66, 8.02, 18.66], [7.99, 8.17, 18.66], [10.66, 10.55, 18.66], [9.26, 6.61, 20.44], [6.59, 6.76, 20.44], [9.26, 1.26, 20.44], [6.59, 1.41, 20.44], [8.0, 8.04, 20.53], [10.66, 5.36, 20.55], [8.0, 2.66, 20.55], [10.66, 10.69, 20.53], [6.72, 4.08, 20.67], [9.39, 3.95, 20.65], [6.73, 9.44, 20.64], [9.4, 9.29, 20.62], [0.0, 8.01, 22.46], [8.01, 5.34, 22.41], [10.64, 5.5, 22.46], [8.03, 7.87, 22.38], [10.67, 2.69, 22.41], [8.0, 0.02, 22.47], [10.64, 0.15, 22.38], [8.02, 2.53, 22.46], [6.66, 9.37, 24.13], [9.33, 9.37, 24.19], [6.65, 4.02, 24.19], [9.33, 4.02, 24.28], [5.34, 10.65, 24.2], [8.01, 8.09, 24.16], [5.35, 5.51, 24.39], [7.98, 2.58, 24.39], [9.3, 6.7, 24.47], [6.77, 6.73, 24.42], [9.39, 1.34, 24.46], [6.59, 1.36, 24.43], [8.02, 5.34, 25.97], [5.36, 2.8, 25.98], [7.87, 3.01, 26.32], [5.47, 5.22, 26.25], [8.28, 6.15, 46.41], [9.35, 9.36, 46.5], [9.34, 9.36, 42.98], [8.28, 6.15, 42.95], [8.27, 6.15, 39.43], [9.34, 9.36, 39.43], [9.34, 9.36, 35.89], [8.27, 6.15, 35.89], [8.22, 6.17, 32.48], [9.34, 9.36, 32.25], [9.34, 9.37, 28.76], [8.19, 6.23, 29.08], [10.41, 1.87, 46.41], [0.8, 5.08, 46.5], [0.8, 5.08, 42.98], [10.41, 1.87, 42.95], [10.41, 1.87, 39.43], [0.79, 5.08, 39.43], [0.79, 5.08, 35.89], [10.41, 1.87, 35.89], [10.46, 1.86, 32.48], [0.77, 5.11, 32.45], [0.67, 5.14, 29.04], [10.48, 1.81, 29.08], [4.0, 4.01, 46.41], [5.07, 7.22, 46.5], [5.07, 7.22, 42.98], [4.0, 4.01, 42.95], [4.0, 4.01, 39.43], [5.07, 7.22, 39.43], [5.07, 7.22, 35.89], [4.0, 4.01, 35.89], [4.0, 4.01, 32.4], [5.06, 7.23, 32.26], [5.11, 7.18, 28.14], [4.0, 4.03, 29.03], [6.14, 10.43, 46.41], [7.21, 2.94, 46.5], [7.21, 2.94, 42.98], [6.14, 10.43, 42.95], [6.13, 10.43, 39.43], [7.2, 2.94, 39.43], [7.2, 2.94, 35.89], [6.13, 10.43, 35.89], [6.1, 10.4, 32.2], [7.23, 2.91, 32.44], [7.32, 2.9, 29.03], [6.12, 10.53, 28.35], [1.87, 8.29, 46.41], [2.94, 0.8, 46.5], [2.93, 0.8, 42.98], [1.87, 8.29, 42.95], [1.86, 8.29, 39.43], [2.93, 0.8, 39.43], [2.93, 0.8, 35.89], [1.86, 8.29, 35.89], [1.91, 8.31, 32.2], [2.94, 0.8, 32.24], [2.89, 0.87, 28.19], [1.88, 8.2, 28.35]], "relaxed_positions_A": [[5.29, 7.96, 7.51], [2.62, 5.42, 7.51], [5.31, 5.69, 7.26], [2.64, 7.69, 7.26], [1.21, 9.35, 9.05], [4.03, 9.38, 9.05], [1.36, 4.0, 9.05], [3.88, 4.03, 9.05], [5.3, 0.06, 9.35], [2.63, 8.14, 9.13], [5.3, 5.24, 9.13], [2.63, 2.62, 9.35], [3.99, 6.7, 9.3], [1.32, 6.67, 9.3], [3.98, 1.35, 9.39], [1.31, 1.32, 9.39], [2.63, 10.7, 11.06], [5.29, 8.01, 11.1], [2.64, 8.19, 11.06], [5.31, 10.52, 11.14], [2.62, 5.37, 11.09], [5.3, 2.68, 11.06], [2.64, 2.86, 11.14], [5.31, 5.18, 11.06], [3.9, 1.26, 12.88], [1.23, 1.41, 12.88], [3.9, 6.61, 12.88], [1.23, 6.76, 12.88], [2.64, 2.67, 12.99], [5.31, 0.0, 12.99], [2.64, 8.02, 12.99], [5.31, 5.35, 12.99], [1.38, 9.44, 13.09], [4.05, 9.29, 13.09], [1.38, 4.09, 13.09], [4.05, 3.94, 13.09], [5.31, 2.67, 14.88], [2.64, 0.0, 14.88], [5.31, 0.15, 14.88], [2.64, 2.52, 14.88], [5.31, 8.02, 14.88], [2.64, 5.35, 14.88], [5.31, 5.5, 14.88], [2.64, 7.87, 14.88], [1.24, 3.94, 16.66], [3.91, 4.09, 16.66], [1.24, 9.29, 16.66], [3.91, 9.44, 16.66], [5.32, 5.35, 16.77], [2.65, 2.67, 16.77], [5.32, 0.0, 16.77], [2.65, 8.02, 16.77], [4.06, 1.41, 16.87], [1.39, 1.26, 16.87], [4.06, 6.76, 16.87], [1.39, 6.61, 16.87], [2.65, 5.35, 18.66], [5.32, 2.67, 18.66], [2.65, 2.83, 18.66], [5.32, 5.2, 18.66], [2.65, 0.0, 18.66], [5.32, 8.02, 18.66], [2.65, 8.17, 18.66], [5.32, 10.55, 18.66], [3.92, 6.61, 20.44], [1.25, 6.76, 20.44], [3.92, 1.26, 20.44], [1.25, 1.41, 20.44], [2.66, 8.03, 20.54], [5.32, 5.37, 20.56], [2.66, 2.65, 20.56], [5.33, 10.7, 20.54], [1.39, 4.07, 20.69], [4.05, 3.95, 20.68], [1.4, 9.43, 20.66], [4.07, 9.29, 20.65], [5.34, 8.04, 22.48], [2.67, 5.33, 22.43], [5.29, 5.55, 22.5], [2.69, 7.84, 22.41], [5.34, 2.69, 22.43], [2.67, 10.68, 22.49], [5.3, 0.19, 22.41], [2.69, 2.48, 22.49], [1.31, 9.33, 24.13], [3.99, 9.37, 24.17], [1.32, 3.98, 24.21], [3.99, 4.02, 24.32], [10.67, 10.63, 24.17], [2.66, 8.07, 24.22], [0.01, 5.44, 24.39], [2.64, 2.52, 24.41], [3.94, 6.72, 24.58], [1.42, 6.64, 24.44], [4.08, 1.33, 24.55], [1.25, 1.27, 24.46], [2.63, 5.24, 26.01], [10.63, 2.68, 25.99], [2.54, 2.82, 26.27], [0.09, 5.02, 26.33], [10.63, 7.96, 7.51], [7.96, 5.42, 7.51], [10.65, 5.69, 7.26], [7.98, 7.69, 7.26], [6.55, 9.35, 9.05], [9.37, 9.38, 9.05], [6.7, 4.0, 9.05], [9.21, 4.03, 9.05], [10.64, 0.06, 9.35], [7.97, 8.14, 9.13], [10.64, 5.24, 9.13], [7.97, 2.62, 9.35], [9.32, 6.7, 9.3], [6.66, 6.67, 9.3], [9.32, 1.35, 9.39], [6.65, 1.32, 9.39], [7.96, 10.7, 11.06], [10.63, 8.01, 11.1], [7.98, 8.19, 11.06], [10.65, 10.52, 11.14], [7.96, 5.37, 11.09], [10.64, 2.68, 11.06], [7.98, 2.86, 11.14], [10.65, 5.18, 11.06], [9.24, 1.26, 12.88], [6.57, 1.41, 12.88], [9.24, 6.61, 12.88], [6.57, 6.76, 12.88], [7.98, 2.67, 12.99], [10.65, 0.0, 12.99], [7.98, 8.02, 12.99], [10.65, 5.35, 12.99], [6.72, 9.44, 13.09], [9.39, 9.29, 13.09], [6.72, 4.09, 13.09], [9.39, 3.94, 13.09], [10.65, 2.67, 14.88], [7.98, 0.0, 14.88], [10.65, 0.15, 14.88], [7.98, 2.52, 14.88], [10.65, 8.02, 14.88], [7.98, 5.35, 14.88], [10.65, 5.5, 14.88], [7.98, 7.87, 14.88], [6.58, 3.94, 16.66], [9.25, 4.09, 16.66], [6.58, 9.29, 16.66], [9.25, 9.44, 16.66], [10.66, 5.35, 16.77], [7.99, 2.67, 16.77], [10.66, 0.0, 16.77], [7.99, 8.02, 16.77], [9.4, 1.41, 16.87], [6.73, 1.26, 16.87], [9.4, 6.76, 16.87], [6.73, 6.61, 16.87], [7.99, 5.35, 18.66], [10.66, 2.67, 18.66], [7.99, 2.83, 18.66], [10.66, 5.2, 18.66], [7.99, 0.0, 18.66], [10.66, 8.02, 18.66], [7.99, 8.17, 18.66], [10.66, 10.55, 18.66], [9.26, 6.61, 20.44], [6.59, 6.76, 20.44], [9.26, 1.26, 20.44], [6.59, 1.41, 20.44], [8.0, 8.04, 20.53], [10.67, 5.36, 20.55], [8.0, 2.66, 20.55], [10.67, 10.69, 20.53], [6.72, 4.08, 20.69], [9.39, 3.95, 20.66], [6.74, 9.44, 20.66], [9.41, 9.28, 20.64], [0.0, 8.01, 22.48], [8.02, 5.34, 22.42], [10.65, 5.51, 22.47], [8.02, 7.86, 22.39], [10.68, 2.68, 22.42], [8.0, 0.02, 22.49], [10.64, 0.16, 22.39], [8.01, 2.52, 22.47], [6.67, 9.38, 24.13], [9.33, 9.37, 24.19], [6.66, 4.03, 24.21], [9.33, 4.02, 24.27], [5.34, 10.66, 24.22], [8.01, 8.09, 24.17], [5.35, 5.5, 24.41], [7.98, 2.59, 24.39], [9.3, 6.7, 24.48], [6.77, 6.73, 24.45], [9.39, 1.34, 24.47], [6.59, 1.36, 24.44], [8.05, 5.34, 25.99], [5.37, 2.78, 26.01], [7.91, 3.01, 26.33], [5.46, 5.2, 26.27], [8.28, 6.15, 46.47], [9.34, 9.36, 46.56], [9.34, 9.37, 43.04], [8.27, 6.16, 43.01], [8.27, 6.15, 39.49], [9.34, 9.36, 39.49], [9.34, 9.36, 35.95], [8.27, 6.15, 35.95], [8.21, 6.17, 32.53], [9.34, 9.36, 32.27], [9.34, 9.37, 28.77], [8.18, 6.24, 29.12], [10.41, 1.87, 46.47], [0.8, 5.08, 46.56], [0.8, 5.09, 43.04], [10.41, 1.88, 43.01], [10.4, 1.88, 39.49], [0.79, 5.08, 39.49], [0.79, 5.08, 35.95], [10.4, 1.88, 35.95], [10.46, 1.86, 32.53], [0.76, 5.12, 32.48], [0.68, 5.14, 29.07], [10.48, 1.81, 29.13], [4.0, 4.01, 46.47], [5.07, 7.22, 46.56], [5.07, 7.23, 43.04], [4.0, 4.02, 43.01], [4.0, 4.01, 39.49], [5.07, 7.22, 39.49], [5.07, 7.22, 35.95], [4.0, 4.01, 35.95], [4.0, 4.02, 32.47], [5.05, 7.23, 32.35], [5.12, 7.16, 28.05], [4.0, 4.03, 29.09], [6.14, 10.43, 46.47], [7.21, 2.94, 46.56], [7.2, 2.95, 43.04], [6.14, 10.44, 43.01], [6.13, 10.43, 39.49], [7.2, 2.95, 39.49], [7.2, 2.95, 35.95], [6.13, 10.43, 35.95], [6.09, 10.4, 32.22], [7.23, 2.91, 32.48], [7.31, 2.9, 29.07], [6.11, 10.53, 28.32], [1.87, 8.29, 46.47], [2.94, 0.8, 46.56], [2.93, 0.81, 43.04], [1.87, 8.3, 43.01], [1.86, 8.29, 39.49], [2.93, 0.81, 39.49], [2.93, 0.81, 35.95], [1.86, 8.29, 35.95], [1.91, 8.32, 32.22], [2.95, 0.8, 32.32], [2.88, 0.89, 28.12], [1.88, 8.21, 28.33]], "largest_force_eV_per_A": 0.059}, "notes_on_the_results": {"warnings": ["LaAlO₃'s bare levels, and so the dipole, are those of its partly filled plane, and may be far from a real surface's. So may the line-up, where the crystals hardly bond.", "In the slab of BaTe, the elements' potentials have shifted from the bulk's by amounts that differ by 0.29 eV, and their mean places its edges.", "The comparison with measurements was made on an earlier build than this pair's runs, and wasn't repeated on theirs.", "The comparison with measurements had no search of the whole zone, and took every spin–orbit shift from r²SCAN, so it doesn't test how the edges of LaAlO₃ are found here."]}, "run_times": ["structure search with the learned potential PET-MAD and D3 (260 atoms): 926 s on 16 vCPUs (AMD EPYC).", "r²SCAN+rVV10 potentials and edges of a bulk crystal in our DFT code, 2 runs (2 to 10 atoms): 9 s each on 16 vCPUs (AMD EPYC, Intel Xeon).", "HSE06 band edges of a bulk crystal in our DFT code, 2 runs (2 to 10 atoms): 6 to 9 s each on 16 vCPUs (AMD EPYC).", "r²SCAN+rVV10 relaxation of a slab in our DFT code, 3 runs (60 to 260 atoms): 61 to 1,226 s each on 16 vCPUs (AMD EPYC).", "r²SCAN+rVV10 single point of a slab in our DFT code, 3 runs (60 to 260 atoms): 62 to 265 s each on 16 vCPUs (AMD EPYC, Intel Xeon).", "structure search with the learned potential PET-MAD and D3 (260 atoms): 978 s on 16 vCPUs (AMD EPYC).", "r²SCAN+rVV10 single point of a slab in our DFT code, 3 runs (200 to 260 atoms): 77 to 877 s each on 16 vCPUs (AMD EPYC, Intel Xeon).", "r²SCAN+rVV10 single point of a slab in our DFT code, 2 runs (60 to 200 atoms): 54 to 317 s each on 8 vCPUs (AMD EPYC, Intel Xeon).", "potentials and band edges of a bulk crystal in our DFT code, in r²SCAN+rVV10, 2 runs (2 to 10 atoms): 7 to 10 s each on 16 vCPUs (AMD EPYC, Intel Xeon).", "r²SCAN+rVV10 relaxation of a slab in our DFT code (260 atoms): 308 s on 32 vCPUs (AMD EPYC).", "r²SCAN+rVV10 relaxation of a slab in our DFT code (200 atoms): 198 s on 16 vCPUs (Intel Xeon).", "energies of bare slabs, with their faces cut and relaxed, in the learned potential PET-MAD with D3 (200 atoms): 85 s on 4 vCPUs (AMD EPYC).", "HSE06 band edges of LaAlO₃, at listed points and over the zone, in our DFT code (10 atoms): 15 s on 16 vCPUs (AMD EPYC).", "HSE06 band edges of BaTe, at listed points and over the zone, in our DFT code (2 atoms): 11 s on 16 vCPUs (AMD EPYC)."]}